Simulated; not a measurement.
{"material": "P-62m Pt₂Ge(10-10) on Aea2 Si₂CN₄(100)", "family": "metals on semiconductors and insulators", "design": {"substrate": "Si2CN4", "film": "Pt2Ge", "fit": 1}, "method": "One abrupt interface between two stoichiometric slabs in vacuum, at 0 K, with the film strained to the substrate. Each crystal was relaxed beforehand in r²SCAN+rVV10 in VASP. The learned potential PET-MAD ranked its faces and endings, and with D3 chose the arrangement, and but for a ferromagnet set the film's thinning and inner displacements and each slab's far face, which DFT holds as they are. r²SCAN+rVV10 in our DFT code (PAW, 480 eV, dipole correction) relaxed up to 6 Å on each side of the interface, and the same atoms of each slab alone, for up to three pairs of endings. The values are those of the pair with the highest work of separation less what its two cuts cost in the potential. Band edges are those of the unstrained bulk crystals in HSE06, plus any spin–orbit shift from r²SCAN in VASP, lined up by the atoms' potentials in each slab's middle, and followed to the interface along any field there.", "check_against_measurements": {"summary": "The barriers were compared with published measurements on 249 pairs, whatever face was measured and with a pair's two barriers related by its measured gap, and were 0.45 eV off for electrons and 0.53 for holes (root mean square), with the largest misses on wide gaps. Their differences between two substrates under one metal beat predicting none, though for electrons only narrowly without the gaps of over 5 eV, but those between two metals on one substrate didn't: they were 0.44 eV off against 0.38, though 70% of those measured at 0.2 eV or more had the right sign. The works were compared with those of 62 pairs, mostly from liquid drops on ceramics or glass and then raised by 28% (the median by which the solid metals' calculated surface energies exceed their liquids' measured surface tensions), and were 0.76 J/m² too high on average, most of all on nitrides, SiC and diamond, and their differences were worse than predicting none (1.04 against 0.54 J/m²). The dipole is unchecked. Where two metals' barriers were calculated to differ by 0.65 eV or more, the measured difference was typically a third of that, so a ranking of metals is the calculation's, and may not hold in real contacts. The 25 electron barriers that were calculated at 0.6 eV or less, with 1.5 eV or more for holes, were 0.5 eV too low on average. About a fifth of the library was added after this comparison: most of its magnets, ordered alloys and semimetals, every crystal of over 24 atoms, and those with Pr, Nd or a noble gas. Eleven electron barriers with those metals, seven of them Cr's, were then 0.77 eV off, or 0.43 without Cr on BN, which was 2.2 eV too low. Three more were stopped unfinished.", "properties": {"electron barrier": {"bar": "missed, with an error in a change of substrate of 0.63 eV, against a bar of 0.40 and 1.31 for predicting no change", "least_change_taken_as_resolved": "0.65 eV"}, "hole barrier": {"bar": "missed, with an error in a change of substrate of 0.80 eV, against a bar of 0.40 and 1.71 for predicting no change", "least_change_taken_as_resolved": "0.8 eV"}}, "failed": {"a barrier's change between two metals on one substrate": "an error of 0.44 eV, against a bar of 0.40 and 0.38 for predicting no change", "work of separation": "an error in a change of 1.04 J/m², against a bar of 0.45 and 0.54 for predicting no change"}}, "known_limit": "Against measurements of liquid metals on crystals with a gap, this method's works of separation did worse than predicting no change. They are those of ideal, clean faces, and can be many times the measured ones, above all on diamond, SiC and nitrides. Our DFT code often warns that a k-mesh, which is shifted off Γ, lacks the crystal's symmetry. For 107 bulk crystals with that warning, the HSE06 gaps were within 0.1 eV of VASP's. Its effect on the slabs is untested.", "warnings": ["Nothing tests whether the two crystals would react, or whether this interface could be grown. Other faces, endings or oxygen contents can give very different values."], "caution": "Some of these results are doubtful; see the notes after them.", "substrate": {"formula": "Si2CN4", "space_group": "Aea2", "lattice_lengths_A": [5.447, 13.937, 4.835], "face": "(100)", "cells_in_the_ending": 1, "outer_planes_before_relaxing": "SiN, CN₂ at 0.7 Å, SiN at 1.3 Å, SiN at 2.8 Å", "hse06_gap_eV": 5.77, "spin_orbit_coupling_included": false, "bare_ionisation_energy_eV": 7.69, "bare_electron_affinity_eV": 1.92}, "film": {"formula": "Pt2Ge", "space_group": "P-62m", "lattice_lengths_A": [6.712, 6.712, 3.548], "face": "(10-10)", "cells_in_the_ending": 1, "outer_planes_before_relaxing": "PtGe, Pt at 0.6 Å, Pt₂Ge at 2.2 Å", "bare_work_function_eV": 5.03}, "fit": "4 cells of Pt₂Ge(10-10) on 3 of Si₂CN₄(100), with [1-21-6] along [01-3], in 101.1 Å² and 219 atoms; the film is strained by +3.8% and +2.2% in the plane and −4.8% along its normal", "values": {"electron_barrier_eV": 3.93, "hole_barrier_eV": 1.83, "work_of_separation_J_per_m2": 1.5, "shortest_distance_across_A": 1.99, "interface_dipole_eV": -0.82}, "standard_errors": {}, "definitions": {"electron_barrier_eV": "The substrate's conduction edge less the Fermi level.", "hole_barrier_eV": "The Fermi level less the substrate's valence edge.", "work_of_separation_J_per_m2": "The energy to part the interface into two relaxed slabs, with the film still strained.", "shortest_distance_across_A": "The shortest distance between an atom of the substrate and one of the film.", "interface_dipole_eV": "How far joining raises the film's levels against the substrate's, from where a common vacuum level puts them."}, "search": ["the learned potential PET-MAD, with D3's dispersion, relaxed 32 placings, and has a work of separation of 1.58 J/m² for this one", "Si₂CN₄ ends, before relaxing and in one cell of its face, in SiN, CN₂ at 0.7 Å, SiN at 1.3 Å, SiN at 2.8 Å", "Pt₂Ge ends, before relaxing and in one cell of its face, in PtGe, Pt at 0.6 Å, Pt₂Ge at 2.2 Å"], "other_endings": [], "bonding": "shortest distance across 1.99 Å (Pt–N, the film's atom first); contacts within 1.17 times their covalent radii and 0.7 Å of both atoms' shortest: Pt–N 4.9 per nm² at 1.99–2.27 Å, Pt–Si 4.9 per nm² at 2.32–2.77 Å", "structure": {"cell_A": [[7.253, 6.968, 0.0], [-7.253, 6.968, 0.0], [0.0, 0.0, 43.2]], "symbols": "N Si N C N Si N N Si N C N Si N N Si N C N Si N N Si N C N Si N N Si N C N Si N N Si N C N Si N N Si N C N Si N N Si N C N Si N N Si N C N Si N N Si N C N Si N N Si N C N Si N N Si N C N Si N N Si N C N Si N N Si N C N Si N N Si N C N Si N N Si N C N Si N N Si N C N Si N N Si N C N Si N N Si N C N Si N N Si N C N Si N N Si N C N Si N Pt Ge Pt Pt Pt Ge Pt Ge Pt Pt Ge Pt Pt Pt Ge Pt Ge Pt Pt Ge Pt Pt Pt Ge Pt Ge Pt Pt Ge Pt Pt Pt Ge Pt Ge Pt Pt Ge Pt Pt Pt Ge Pt Ge Pt Pt Ge Pt Pt Pt Ge Pt Ge Pt Pt Ge Pt Pt Pt Ge Pt Ge Pt Pt Ge Pt Pt Pt Ge Pt Ge Pt", "substrate_atoms": 147, "positions_from_the_learned_potential_A": [[1.68, 9.65, 7.25], [0.19, 9.3, 7.74], [-0.53, 7.8, 7.68], [-0.29, 6.6, 7.71], [-4.99, 5.42, 7.74], [2.4, 10.76, 8.27], [-0.75, 10.46, 8.54], [1.68, 10.71, 9.88], [0.0, 11.07, 10.0], [-0.27, 12.73, 10.18], [2.2, 6.93, 10.48], [2.19, 8.1, 10.77], [2.42, 9.76, 11.11], [-0.75, 10.16, 11.27], [1.68, 10.14, 12.62], [0.01, 9.78, 12.77], [-0.27, 8.16, 13.16], [-0.24, 6.97, 13.3], [-5.11, 5.77, 13.44], [2.42, 11.12, 13.82], [-0.74, 10.77, 13.98], [1.68, 10.77, 15.34], [0.01, 11.12, 15.5], [-0.27, 12.74, 15.88], [2.18, 6.97, 16.02], [2.14, 8.16, 16.16], [2.42, 9.78, 16.55], [-0.74, 10.14, 16.7], [1.68, 10.14, 18.07], [0.01, 9.78, 18.22], [-0.27, 8.16, 18.6], [-0.24, 6.97, 18.75], [-5.11, 5.77, 18.89], [2.42, 11.12, 19.27], [-0.74, 10.77, 19.43], [1.69, 10.74, 20.79], [0.02, 11.06, 20.96], [-0.25, 12.67, 21.39], [2.22, 6.89, 21.33], [2.21, 8.09, 21.25], [2.43, 9.64, 21.9], [-0.75, 10.0, 22.09], [1.62, 9.75, 23.43], [-0.04, 9.32, 23.51], [-0.26, 7.63, 23.44], [0.1, 6.51, 23.73], [-4.85, 5.35, 23.83], [2.37, 10.8, 24.62], [-0.9, 9.95, 24.92], [-3.15, 9.65, 7.25], [-4.64, 9.3, 7.74], [-5.37, 7.8, 7.68], [-5.12, 6.6, 7.71], [4.68, 5.42, 7.74], [-2.44, 10.76, 8.27], [1.66, 3.5, 8.54], [-3.16, 10.71, 9.88], [2.42, 4.1, 10.0], [2.15, 5.76, 10.18], [-2.63, 6.93, 10.48], [-2.65, 8.1, 10.77], [-2.41, 9.76, 11.11], [1.67, 3.19, 11.27], [-3.15, 10.14, 12.62], [2.42, 2.82, 12.77], [-5.11, 8.16, 13.16], [-5.08, 6.97, 13.3], [4.56, 5.77, 13.44], [-2.41, 11.12, 13.82], [1.68, 3.8, 13.98], [-3.15, 10.77, 15.34], [2.42, 4.15, 15.5], [2.14, 5.77, 15.88], [-2.66, 6.97, 16.02], [-2.69, 8.16, 16.16], [-2.41, 9.78, 16.55], [1.68, 3.17, 16.7], [-3.15, 10.14, 18.07], [2.42, 2.82, 18.22], [-5.11, 8.16, 18.6], [-5.08, 6.97, 18.75], [4.56, 5.77, 18.89], [-2.41, 11.12, 19.27], [1.68, 3.8, 19.43], [-3.16, 10.74, 20.77], [2.42, 4.09, 20.96], [2.17, 5.7, 21.41], [-2.64, 6.88, 21.34], [-2.66, 8.08, 21.24], [-2.41, 9.64, 21.84], [1.67, 3.08, 22.13], [-3.15, 9.84, 23.37], [2.46, 2.43, 23.52], [-5.02, 7.72, 23.45], [-4.93, 6.53, 23.66], [5.26, 5.41, 23.94], [-2.37, 10.84, 24.56], [1.8, 3.1, 24.99], [-0.73, 2.68, 7.25], [-2.22, 2.33, 7.74], [4.3, 7.8, 7.68], [4.55, 6.6, 7.71], [-0.15, 5.42, 7.74], [-0.02, 3.79, 8.27], [-3.17, 3.5, 8.54], [-0.74, 3.74, 9.88], [-2.42, 4.1, 10.0], [-2.69, 5.76, 10.18], [7.04, 6.93, 10.48], [-0.23, 1.13, 10.77], [0.0, 2.79, 11.11], [-3.16, 3.19, 11.27], [-0.74, 3.17, 12.62], [-2.41, 2.82, 12.77], [4.56, 8.16, 13.16], [4.59, 6.97, 13.3], [-0.27, 5.77, 13.44], [0.01, 4.15, 13.82], [-3.15, 3.8, 13.98], [-0.74, 3.8, 15.34], [-2.41, 4.15, 15.5], [-2.69, 5.77, 15.88], [7.01, 6.97, 16.02], [-0.27, 1.2, 16.16], [0.01, 2.82, 16.55], [-3.15, 3.17, 16.7], [-0.74, 3.17, 18.07], [-2.41, 2.82, 18.22], [4.56, 8.16, 18.6], [4.59, 6.97, 18.75], [-0.27, 5.77, 18.89], [0.01, 4.15, 19.27], [-3.15, 3.8, 19.43], [-0.73, 3.78, 20.8], [-2.41, 4.08, 20.96], [-2.68, 5.68, 21.44], [7.03, 6.9, 21.4], [-0.26, 1.14, 21.42], [0.0, 2.72, 21.95], [-3.15, 3.02, 22.11], [-0.72, 2.95, 23.52], [-2.39, 2.51, 23.59], [4.75, 7.75, 23.66], [5.0, 6.59, 23.8], [0.46, 5.39, 24.0], [0.2, 3.85, 24.72], [-3.3, 3.22, 24.82], [-2.36, 4.94, 35.95], [3.09, 3.12, 35.95], [-4.17, 7.44, 35.6], [-2.35, 9.31, 34.32], [-4.17, 4.71, 33.86], [-2.35, 6.67, 34.14], [-4.17, 7.67, 32.56], [3.11, 10.04, 32.18], [-2.35, 5.57, 31.84], [-2.33, 9.09, 30.79], [-4.04, 6.74, 30.34], [-4.26, 4.25, 30.07], [-2.31, 5.99, 28.55], [-4.08, 8.45, 28.55], [-2.38, 3.43, 28.67], [-4.44, 4.81, 27.22], [-4.13, 7.14, 26.49], [-2.22, 8.71, 26.36], [1.27, 4.94, 35.95], [-0.54, 10.09, 35.95], [-0.54, 7.44, 35.6], [1.27, 9.31, 34.32], [-0.54, 4.71, 33.86], [1.28, 6.67, 34.14], [-0.54, 7.67, 32.56], [-0.52, 3.07, 32.18], [1.28, 5.57, 31.84], [1.3, 8.95, 30.76], [-0.49, 6.64, 30.37], [-0.42, 4.22, 29.99], [1.56, 5.62, 28.08], [-0.58, 8.39, 28.69], [1.21, 3.16, 28.39], [-0.65, 4.22, 26.85], [-0.64, 6.71, 26.77], [1.37, 8.12, 26.75], [1.27, 11.91, 35.95], [-0.54, 3.12, 35.95], [6.71, 7.44, 35.6], [1.27, 2.34, 34.32], [-0.54, 11.68, 33.86], [-5.98, 6.67, 34.14], [-0.54, 0.7, 32.56], [-0.52, 10.04, 32.18], [1.28, 12.54, 31.84], [1.26, 1.99, 30.66], [6.45, 6.71, 30.33], [-0.46, 11.18, 29.92], [-6.09, 6.29, 28.94], [-0.95, 1.17, 28.33], [1.37, 10.05, 28.46], [0.57, 10.78, 26.17], [0.08, 13.25, 26.62], [0.96, 1.63, 26.43], [4.9, 4.94, 35.95], [3.09, 10.09, 35.95], [3.09, 7.44, 35.6], [-2.35, 2.34, 34.32], [3.08, 4.71, 33.86], [4.9, 6.67, 34.14], [3.09, 7.67, 32.56], [3.11, 3.07, 32.18], [4.9, 5.57, 31.84], [4.94, 9.01, 30.77], [3.01, 6.52, 30.38], [3.13, 4.15, 29.94], [5.23, 5.62, 27.78], [3.27, 8.19, 28.75], [-2.32, 10.25, 28.38], [3.36, 4.16, 26.27], [3.36, 6.7, 26.64], [4.44, 9.34, 26.59]], "relaxed_positions_A": [[1.68, 9.65, 7.25], [0.19, 9.3, 7.74], [-0.53, 7.8, 7.68], [-0.29, 6.6, 7.71], [-4.99, 5.42, 7.74], [2.4, 10.76, 8.27], [-0.75, 10.46, 8.54], [1.68, 10.71, 9.88], [0.0, 11.07, 10.0], [-0.27, 12.73, 10.18], [2.2, 6.93, 10.48], [2.19, 8.1, 10.77], [2.42, 9.76, 11.11], [-0.75, 10.16, 11.27], [1.68, 10.14, 12.62], [0.01, 9.78, 12.77], [-0.27, 8.16, 13.16], [-0.24, 6.97, 13.3], [-5.11, 5.77, 13.44], [2.42, 11.12, 13.82], [-0.74, 10.77, 13.98], [1.68, 10.77, 15.34], [0.01, 11.12, 15.5], [-0.27, 12.74, 15.88], [2.18, 6.97, 16.02], [2.14, 8.16, 16.16], [2.42, 9.78, 16.55], [-0.74, 10.14, 16.7], [1.68, 10.14, 18.07], [0.01, 9.78, 18.22], [-0.27, 8.16, 18.6], [-0.24, 6.97, 18.75], [-5.11, 5.77, 18.89], [2.42, 11.12, 19.27], [-0.74, 10.77, 19.43], [1.69, 10.74, 20.8], [0.01, 11.06, 20.96], [-0.25, 12.67, 21.39], [2.21, 6.89, 21.33], [2.22, 8.09, 21.25], [2.43, 9.64, 21.9], [-0.75, 9.98, 22.08], [1.62, 9.75, 23.44], [-0.03, 9.3, 23.51], [-0.23, 7.6, 23.48], [0.15, 6.48, 23.76], [-4.82, 5.33, 23.85], [2.35, 10.79, 24.65], [-0.91, 9.97, 24.89], [-3.15, 9.65, 7.25], [-4.64, 9.3, 7.74], [-5.37, 7.8, 7.68], [-5.12, 6.6, 7.71], [4.68, 5.42, 7.74], [-2.44, 10.76, 8.27], [1.66, 3.5, 8.54], [-3.16, 10.71, 9.88], [2.42, 4.1, 10.0], [2.15, 5.76, 10.18], [-2.63, 6.93, 10.48], [-2.65, 8.1, 10.77], [-2.41, 9.76, 11.11], [1.67, 3.19, 11.27], [-3.15, 10.14, 12.62], [2.42, 2.82, 12.77], [-5.11, 8.16, 13.16], [-5.08, 6.97, 13.3], [4.56, 5.77, 13.44], [-2.41, 11.12, 13.82], [1.68, 3.8, 13.98], [-3.15, 10.77, 15.34], [2.42, 4.15, 15.5], [2.14, 5.77, 15.88], [-2.66, 6.97, 16.02], [-2.69, 8.16, 16.16], [-2.41, 9.78, 16.55], [1.68, 3.17, 16.7], [-3.15, 10.14, 18.07], [2.42, 2.82, 18.22], [-5.11, 8.16, 18.6], [-5.08, 6.97, 18.75], [4.56, 5.77, 18.89], [-2.41, 11.12, 19.27], [1.68, 3.8, 19.43], [-3.16, 10.75, 20.77], [2.42, 4.09, 20.96], [2.14, 5.7, 21.4], [-2.65, 6.87, 21.33], [-2.65, 8.08, 21.21], [-2.41, 9.63, 21.83], [1.67, 3.07, 22.14], [-3.17, 9.8, 23.37], [2.45, 2.39, 23.52], [-5.05, 7.69, 23.41], [-4.93, 6.51, 23.65], [5.18, 5.39, 23.88], [-2.41, 10.82, 24.55], [1.77, 3.01, 25.02], [-0.73, 2.68, 7.25], [-2.22, 2.33, 7.74], [4.3, 7.8, 7.68], [4.55, 6.6, 7.71], [-0.15, 5.42, 7.74], [-0.02, 3.79, 8.27], [-3.17, 3.5, 8.54], [-0.74, 3.74, 9.88], [-2.42, 4.1, 10.0], [-2.69, 5.76, 10.18], [7.04, 6.93, 10.48], [-0.23, 1.13, 10.77], [0.0, 2.79, 11.11], [-3.16, 3.19, 11.27], [-0.74, 3.17, 12.62], [-2.41, 2.82, 12.77], [4.56, 8.16, 13.16], [4.59, 6.97, 13.3], [-0.27, 5.77, 13.44], [0.01, 4.15, 13.82], [-3.15, 3.8, 13.98], [-0.74, 3.8, 15.34], [-2.41, 4.15, 15.5], [-2.69, 5.77, 15.88], [7.01, 6.97, 16.02], [-0.27, 1.2, 16.16], [0.01, 2.82, 16.55], [-3.15, 3.17, 16.7], [-0.74, 3.17, 18.07], [-2.41, 2.82, 18.22], [4.56, 8.16, 18.6], [4.59, 6.97, 18.75], [-0.27, 5.77, 18.89], [0.01, 4.15, 19.27], [-3.15, 3.8, 19.43], [-0.73, 3.78, 20.8], [-2.42, 4.08, 20.96], [-2.71, 5.68, 21.44], [7.02, 6.91, 21.41], [-0.28, 1.14, 21.43], [-0.0, 2.73, 21.96], [-3.14, 3.02, 22.12], [-0.72, 2.95, 23.55], [-2.39, 2.5, 23.6], [4.73, 7.75, 23.68], [4.95, 6.57, 23.78], [0.53, 5.37, 24.02], [0.2, 3.84, 24.77], [-3.31, 3.2, 24.84], [-2.37, 5.01, 35.94], [3.07, 3.19, 35.94], [-4.19, 7.51, 35.59], [-2.37, 9.38, 34.31], [-4.19, 4.78, 33.86], [-2.37, 6.74, 34.13], [-4.19, 7.74, 32.55], [3.09, 10.11, 32.18], [-2.37, 5.64, 31.83], [-2.33, 9.15, 30.81], [-4.2, 6.8, 30.34], [-4.33, 4.32, 30.07], [-2.33, 6.02, 28.66], [-3.98, 8.49, 28.57], [-2.43, 3.48, 28.74], [-4.38, 4.71, 27.22], [-3.89, 7.04, 26.54], [-2.12, 8.82, 26.44], [1.25, 5.01, 35.94], [-0.56, 10.16, 35.94], [-0.56, 7.51, 35.59], [1.25, 9.38, 34.31], [-0.56, 4.78, 33.86], [1.26, 6.74, 34.13], [-0.56, 7.74, 32.55], [-0.54, 3.14, 32.18], [1.26, 5.64, 31.83], [1.3, 9.01, 30.75], [-0.5, 6.67, 30.38], [-0.42, 4.24, 29.98], [1.53, 5.67, 28.11], [-0.61, 8.41, 28.75], [1.24, 3.17, 28.36], [-0.62, 4.23, 26.91], [-0.72, 6.7, 26.82], [1.3, 8.13, 26.75], [1.25, 11.98, 35.94], [-0.56, 3.19, 35.94], [6.69, 7.51, 35.59], [1.25, 2.41, 34.31], [-0.56, 11.75, 33.86], [-6.0, 6.74, 34.13], [-0.56, 0.77, 32.55], [-0.54, 10.11, 32.18], [1.26, 12.61, 31.83], [1.27, 2.05, 30.67], [6.57, 6.71, 30.31], [-0.39, 11.23, 29.84], [-6.13, 6.37, 28.53], [-0.94, 1.28, 28.43], [1.4, 10.01, 28.44], [0.55, 10.79, 26.16], [-0.08, 13.27, 26.36], [1.25, 1.44, 26.54], [4.88, 5.01, 35.94], [3.07, 10.16, 35.94], [3.07, 7.51, 35.59], [-2.37, 2.41, 34.31], [3.07, 4.78, 33.86], [4.88, 6.74, 34.13], [3.07, 7.74, 32.55], [3.09, 3.14, 32.18], [4.88, 5.64, 31.83], [4.89, 9.06, 30.8], [3.01, 6.58, 30.38], [3.09, 4.2, 29.94], [5.16, 5.79, 27.7], [3.32, 8.13, 28.65], [-2.3, 10.4, 28.4], [3.31, 4.11, 26.27], [3.2, 6.62, 26.49], [4.53, 9.46, 26.6]], "largest_force_eV_per_A": 0.075}, "notes_on_the_results": {"warnings": ["The interface has rearranged, moving an atom of Pt in Pt₂Ge by 1.4 Å. The work includes that, and another search could end elsewhere."]}, "run_times": ["structure search with the learned potential PET-MAD and D3 (219 atoms): 929 s on 16 vCPUs (AMD EPYC).", "r²SCAN+rVV10 potentials and edges of a bulk crystal in our DFT code (14 atoms): 5 s on 16 vCPUs (AMD EPYC).", "HSE06 band edges of a bulk crystal in our DFT code (14 atoms): 16 s on 16 vCPUs (AMD EPYC).", "r²SCAN+rVV10 relaxation of a slab in our DFT code, 3 runs (72 to 219 atoms): 61 to 579 s each on 16 vCPUs (AMD EPYC).", "r²SCAN+rVV10 single point of a slab in our DFT code (219 atoms): 237 s on 60 vCPUs (AMD EPYC).", "r²SCAN+rVV10 single point of a slab in our DFT code, 2 runs (72 to 147 atoms): 82 to 92 s each on 16 vCPUs (AMD EPYC)."]}